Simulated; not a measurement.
{"formula": "Ca2WN3", "space_group": "P-1", "property": "phonon spectrum", "method": {"name": "harmonic phonons by finite displacements in r²SCAN", "program": "The DFT code for the forces and phonopy 4.13 for the interpolation, with our own scripts for the force constants and sums", "known_error": "In our tests of r²SCAN on insulators without moments, the highest optical frequency at Γ, without any longitudinal shift, was typically 1.3% from the measured one (91 crystals) and the entropy at 298 K 1.2% (62), with nine in ten within about 6 and 4%, but one soft polar mode was 30% too low."}, "notes": ["The force constants are from frozen waves at 8 distinct wavevectors, on a superlattice that is at least 11 Å across.", "The LO–TO splitting is from Born charges and ε∞ found by perturbation theory with r²SCAN.", "The optical frequencies at Γ are without the shift of the longitudinal modes.", "The sums over the modes are given whether or not the crystal survives to each temperature, and leave out anharmonicity and thermal expansion.", "An instability between the calculated wavevectors could be missed, as could a weak one to a uniform strain.", "The Debye temperature is that of a Debye spectrum with the same mean frequency, and can lie far from the usual one, which rests on the sound waves.", "The dispersion's lines are in the reciprocal axes of the conventional cell, and run from Γ up to the wave that doubles the primitive cell. A point with * is interpolated, which is least sure for the lowest branches, and can make a real mode imaginary. At ζ = 0 the longitudinal modes have their shift for that direction.", "Wavevectors q are in the reciprocal axes of the conventional cell.", "The values leave out spin–orbit coupling.", "The remaining notes are on the crystal's structure and ground state.", "The gap in r²SCAN is typically 20 to 30% too narrow, by our tests."], "structure": {"cell": {"a": 5.725, "b": 5.878, "c": 6.563, "alpha": 73.29, "beta": 69.71, "gamma": 63.51}, "sites": [["Ca", "2i", 0.0854, 0.195, 0.1843], ["Ca", "2i", 0.3549, 0.5631, 0.279], ["W", "2i", 0.3395, 0.0656, 0.6982], ["N", "2i", 0.0691, 0.3751, 0.7693], ["N", "2i", 0.3168, 0.8863, 0.4863], ["N", "2i", 0.4191, 0.82, 0.9334]], "relaxed_in": "r²SCAN", "starting_structure": "a guess, made by putting other elements into another crystal's structure, and relaxing or resizing it with learned potentials"}, "values": {"has_imaginary_modes": false, "highest_frequency_cm-1": 946, "optical_frequencies_at_gamma_cm-1": [92, 106, 122, 135, 152, 177, 178, 187, 189, 203, 205, 212, 214, 225, 236, 240, 274, 274, 315, 316, 334, 350, 381, 392, 404, 423, 535, 677, 684, 802, 808, 900, 930], "highest_longitudinal_frequency_at_gamma_cm-1": 945, "frequencies_at_zone_boundary_cm-1": {"q = (1/2, 1/2, 0)": [30, 76, 85, 102, 108, 130, 137, 144, 159, 174, 174, 181, 182, 200, 210, 231, 241, 256, 262, 280, 287, 299, 321, 348, 358, 392, 396, 405, 410, 534, 663, 709, 801, 827, 919, 925], "q = (1/2, 0, 0)": [56, 75, 89, 102, 115, 125, 132, 139, 163, 172, 173, 194, 202, 211, 211, 223, 238, 243, 259, 260, 271, 284, 336, 341, 371, 376, 386, 400, 443, 533, 657, 710, 821, 852, 906, 925], "q = (0, 0, 1/2)": [57, 64, 72, 78, 112, 141, 155, 158, 166, 169, 180, 188, 193, 213, 214, 224, 236, 238, 257, 270, 287, 300, 319, 331, 349, 385, 397, 410, 411, 535, 679, 687, 801, 819, 927, 942], "q = (0, 1/2, 1/2)": [66, 84, 89, 97, 121, 124, 146, 153, 166, 168, 173, 189, 197, 198, 209, 227, 234, 240, 244, 267, 274, 305, 319, 355, 366, 368, 375, 400, 406, 537, 684, 690, 811, 862, 899, 941], "q = (0, 1/2, 0)": [66, 71, 104, 124, 130, 130, 132, 151, 156, 171, 178, 180, 196, 214, 214, 215, 227, 234, 250, 260, 275, 280, 318, 356, 365, 381, 390, 390, 428, 537, 680, 686, 823, 865, 912, 939], "q = (1/2, 0, 1/2)": [73, 76, 92, 98, 113, 122, 124, 150, 150, 166, 179, 186, 195, 204, 216, 224, 236, 237, 268, 268, 276, 319, 326, 337, 365, 381, 382, 404, 432, 533, 665, 708, 817, 843, 907, 933], "q = (1/2, 1/2, 1/2)": [74, 82, 88, 97, 113, 117, 135, 146, 157, 162, 174, 177, 184, 186, 218, 224, 228, 250, 271, 287, 288, 306, 320, 357, 373, 379, 395, 406, 407, 533, 673, 714, 803, 810, 902, 936]}, "dispersion_cm-1": {"(ζ, 0, 0)": {"ζ = 0": [0, 0, 0, 92, 106, 129, 135, 154, 177, 178, 187, 203, 205, 212, 213, 222, 236, 236, 249, 274, 286, 316, 316, 341, 350, 384, 392, 412, 423, 535, 677, 696, 808, 832, 912, 930], "ζ = 1/4*": [38, 40, 84, 93, 111, 123, 134, 152, 163, 175, 179, 194, 200, 205, 217, 224, 234, 242, 259, 265, 290, 293, 330, 342, 351, 383, 390, 406, 436, 534, 666, 704, 814, 841, 909, 928], "ζ = 1/2": [56, 75, 89, 102, 115, 125, 132, 139, 163, 172, 173, 194, 202, 211, 211, 223, 238, 243, 259, 260, 271, 284, 336, 341, 371, 376, 386, 400, 443, 533, 657, 710, 821, 852, 906, 925]}, "(0, ζ, 0)": {"ζ = 0": [0, 0, 0, 92, 106, 123, 135, 154, 177, 178, 187, 194, 203, 205, 212, 215, 236, 238, 265, 274, 284, 316, 320, 334, 350, 390, 392, 409, 423, 535, 677, 686, 808, 900, 905, 930], "ζ = 1/4*": [41, 46, 87, 102, 113, 128, 143, 145, 165, 173, 187, 193, 199, 206, 211, 221, 227, 238, 258, 269, 282, 288, 313, 351, 371, 378, 393, 399, 425, 536, 679, 686, 813, 884, 908, 937], "ζ = 1/2": [66, 71, 104, 124, 130, 130, 132, 151, 156, 171, 178, 180, 196, 214, 214, 215, 227, 234, 250, 260, 275, 280, 318, 356, 365, 381, 390, 390, 428, 537, 680, 686, 823, 865, 912, 939]}, "(0, 0, ζ)": {"ζ = 0": [0, 0, 0, 92, 106, 134, 135, 152, 177, 187, 189, 203, 204, 205, 212, 215, 225, 236, 260, 274, 274, 316, 323, 339, 350, 392, 392, 404, 423, 535, 677, 685, 806, 808, 930, 944], "ζ = 1/4*": [24, 41, 69, 84, 106, 128, 154, 159, 162, 177, 187, 196, 201, 207, 211, 223, 224, 248, 255, 274, 280, 307, 320, 335, 350, 384, 400, 408, 416, 535, 678, 686, 802, 815, 929, 943], "ζ = 1/2": [57, 64, 72, 78, 112, 141, 155, 158, 166, 169, 180, 188, 193, 213, 214, 224, 236, 238, 257, 270, 287, 300, 319, 331, 349, 385, 397, 410, 411, 535, 679, 687, 801, 819, 927, 942]}}, "density_of_states": {"bin_width_cm-1": 50, "percent_of_modes": [1, 8, 12, 15, 13, 10, 6, 10, 5, 0, 3, 0, 0, 4, 2, 0, 5, 1, 5]}, "mean_frequency_cm-1": 333, "mean_frequency_by_element_cm-1": {"Ca": 199, "W": 186, "N": 471}, "debye_temperature_of_the_mean_frequency_K": 638, "widest_gap_cm-1": 120, "branch_groups": [{"branches": 29, "range_cm-1": [0, 443], "kinetic_energy_percent": {"Ca": 41, "N": 39, "W": 19}}, {"branches": 1, "range_cm-1": [533, 537], "kinetic_energy_percent": {"N": 93}}, {"branches": 2, "range_cm-1": [657, 719], "kinetic_energy_percent": {"N": 93}}, {"branches": 4, "range_cm-1": [798, 946], "kinetic_energy_percent": {"N": 94}}], "zero_point_energy_meV_per_atom": 61.9, "vibrational_free_energy_meV_per_atom": {"50 K": 62, "100 K": 60, "200 K": 48, "298 K": 29, "600 K": -68, "1000 K": -252}, "vibrational_entropy_J_per_K_mol_atoms": {"50 K": 1.7, "100 K": 6.2, "200 K": 15.4, "298 K": 22.6, "600 K": 37.8, "1000 K": 49.9}, "isochoric_heat_capacity_J_per_K_mol_atoms": {"50 K": 3.7, "100 K": 9.7, "200 K": 16.5, "298 K": 19.7, "600 K": 23.2, "1000 K": 24.3}, "isochoric_specific_heat_at_298_K_J_per_g_K": 0.386, "mean_on_site_force_constant_N_per_m": {"Ca": 105, "W": 708, "N": 237}, "rms_displacement_along_one_axis_at_298_K_Å": {"Ca": 0.093, "W": 0.069, "N": 0.103}, "rms_displacement_along_one_axis_at_0_K_Å": {"Ca": 0.05, "W": 0.029, "N": 0.062}, "rms_displacement_by_axis_at_298_K_Å": {"Ca": {"a": 0.101, "b": 0.084, "c": 0.093}, "W": {"a": 0.072, "b": 0.063, "c": 0.071}, "N": {"a": 0.11, "b": 0.096, "c": 0.105}}}, "ground_state": {"method": "r²SCAN", "program": "dft", "energy_above_hull_meV_per_atom": 99, "magnetic_order": "none"}, "notes_on_the_results": {"notes": ["The zone's boundary is listed only where a wave doubles the cell. The softest mode there has 59% of its kinetic energy on W, 21% on N and 20% on Ca, and moves the atoms mostly along c. N moves furthest."]}, "run_times": {"this_property": ["r²SCAN single point, 163 runs: from 5 s (12 atoms, 192 k-points) to 54 s (24 atoms, 96 k-points) on 16 vCPUs, summing to 64 min.", "r²SCAN DFPT permittivity and Born charges with their ground state (12 atoms, 144 k-points, further k-points of its own for the field's response): 34 s on 16 vCPUs (Intel Xeon).", "phonopy, phonon spectrum and thermal properties from given force constants (12 atoms): 5 s on 4 vCPUs (AMD EPYC).", "phonopy, phonon density of states from given force constants (12 atoms): 3 s on 4 vCPUs (AMD EPYC).", "phonopy, phonon dispersion from given force constants (12 atoms): 2 s on 4 vCPUs (AMD EPYC).", "Together these used 17 vCPU-hours."]}}